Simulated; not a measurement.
{"property": "how strain changes a point defect's energies", "host": "zinc-blende GaAs", "formula": "GaAs", "defect": "Ni on a site of Ga", "symbol": "Ni_Ga", "method": "Plane-wave PAW DFT, in a supercell of 256 sites with one k-point away from Γ, Gaussian smearing of 0.01 eV and no symmetry, at 0 K and without vibrations, dispersion or spin–orbit coupling. Each charge starts from its own lowest site, structure and spin, which a search of many sites, rebonded shapes and random moves had found in r²SCAN and HSE06, without strain. HSE06 relaxed the atoms to 0.005 eV/Å without strain, and to 0.01 at each strain of the series. DD-r²SCAN and r²SCAN each moved the atoms again, without strain. Each method has its own lattice and elastic constants, and its cutoff's middle is 390 eV in HSE06, 570 eV in DD-r²SCAN and 570 eV in r²SCAN. DD-r²SCAN is a dielectric-dependent global hybrid on r²SCAN, whose 8.6% of exact exchange is the inverse of r²SCAN's optical permittivity. G₀W₀ gives only the slope of the host's gap, on r²SCAN's orbitals and lattice and among 6×6×6 k-points, and warned that its gap or screening isn't converged. Each relaxed cell was searched for lower electronic states, with an open shell's net spin held. A strained one starts from the unstrained structure and magnetic order, so another form may come lower under strain. Dipoles come from the stress less the perfect supercell's, averaged over the defect's own symmetry. Charged formation energies have Kumagai and Oba's correction, with r²SCAN's static permittivity and its slope in the strain. Their dipoles take the band edge's own slope, in place of the program's estimated offset.", "known_error": "Against measurements, and as a share of their mean size, HSE06 missed the volumes of 12 dopants in Si, Ge, GaAs and diamond by 20% on average, the pressure shifts of 16 levels in Si, Ge, GaAs and InP by 19%, and the traceless dipoles of 6 defects in Si and diamond by 26%, with every clear sign right. Most of those levels' shifts are largely the band's own. No other host was checked, and so no oxide or nitride.", "definitions": "Strain and stress are positive in tension. The conventional cell's a lies along x and its b in the plane of x and y, and tensors are listed as xx, yy, zz, yz, xz and xy. The elastic dipole is minus the formation energy's slope in the strain, with the atoms' chemical potentials fixed. The relaxation volume is that energy's slope in the pressure, where 1 Å³ is 6.24 meV/GPa. It's the crystal's change of volume at a fixed number of sites. An atom's listed neighbours are only its nearest, and may leave out bonds that are over about a tenth longer. A charged defect's values depend on where its electrons go, and have the Fermi level tied to the valence band's top unless they name the conduction band. Where a strain splits either edge, dipoles and slopes take its mean, while the series takes the highest valence state and the lowest conduction one. Under biaxial strain the crystal is a film on the named plane with a free face, and under uniaxial stress a bar along the named direction with free sides, both by linear elasticity. Slopes are for the printed orientation under each equivalent plane or direction. The series takes at each sign the one that lowers the energy most, as if the defect could turn. Each charge is oriented and turned by itself, so the difference of two charges' printed slopes needn't be a level's.", "notes": [], "host_crystal": {"space_group": "F-43m", "a_b_c_Å": {"HSE06": [5.684, 5.684, 5.684], "DD-r²SCAN": [5.658, 5.658, 5.658], "r²SCAN": [5.668, 5.668, 5.668]}, "volume_per_atom_Å3": {"HSE06": 22.95, "DD-r²SCAN": 22.64, "r²SCAN": 22.76}, "bulk_modulus_GPa": {"HSE06": 72, "DD-r²SCAN": 75, "r²SCAN": 72}, "elastic_constants_in_HSE06_GPa": {"C11": 117, "C12": 50, "C44": 60}, "band_gap_eV": {"HSE06": 1.28, "DD-r²SCAN": 1.4, "r²SCAN": 0.96}, "gap_under_pressure_meV_per_GPa": {"HSE06": 117.0, "DD-r²SCAN": 113.3, "r²SCAN": 110.7, "G₀W₀": 123.9}, "dipole_to_add_per_unit_charge_for_the_conduction_band_in_HSE06_eV": [8.4, 8.4, 8.4, 0.0, 0.0, 0.0]}, "states": [{"charge": 0, "net_spin_μB": 3, "structure_in_HSE06": {"point_group_within_0.04_Å": "3m", "in_words": "One Ni has 4 As at 2.38 to 2.41 Å, and lies on a site of Ga, which in the perfect crystal has 4 neighbours at a mean 2.46 Å. The largest moments, in μB, are 1.50 on Ni, 0.22 on As, 0.14 on As and 0.14 on As.", "nearest_atoms_Å": ["Ni 0.00 0.00 0.00", "As 1.32 1.40 -1.40", "As -1.40 -1.32 -1.40", "As -1.40 1.40 1.32", "As 1.39 -1.39 1.39"]}, "Bader_charges_and_volumes_in_HSE06": "Ni +0.43 e and 15.5 Å³; the perfect host's As -0.82 e and 29.4 Å³; the perfect host's Ga +0.82 e and 16.5 Å³", "elastic_dipole_eV": {"HSE06": [-2.3, -2.3, -2.3, 0.5, -0.5, 0.5], "DD-r²SCAN": [-3.0, -3.0, -3.0, 0.0, 0.0, 0.0], "r²SCAN": [-3.2, -3.2, -3.2, 0.0, 0.0, 0.0]}, "relaxation_volume_Å3": {"HSE06": -5.2, "DD-r²SCAN": -6.3, "r²SCAN": -7.0}, "slopes_of_the_formation_energy": {"meV_per_%_of_biaxial_strain": {"(0 0 1), (0 1 0), (1 0 0)": {"HSE06": 27, "DD-r²SCAN": 34, "r²SCAN": 36}}, "meV_per_%_of_strain_under_uniaxial_stress": {"[1 1 0], [1 0 -1], [0 1 1]": {"HSE06": 8, "DD-r²SCAN": 17, "r²SCAN": 18}, "[1 -1 0], [0 1 -1], [1 0 1]": {"HSE06": 19, "DD-r²SCAN": 17, "r²SCAN": 18}}}}, {"charge": -1, "net_spin_μB": 2, "structure_in_HSE06": {"point_group_within_0.04_Å": "3m", "in_words": "One Ni has 4 As at 2.41 Å, and lies on a site of Ga, which in the perfect crystal has 4 neighbours at a mean 2.46 Å. The largest moments, in μB, are 1.50 on Ni.", "nearest_atoms_Å": ["Ni 0.00 0.00 0.00", "As -1.39 -1.38 -1.39", "As 1.44 1.45 -1.28", "As 1.45 -1.27 1.45", "As -1.28 1.45 1.44"]}, "Bader_charges_and_volumes_in_HSE06": "Ni +0.50 e and 15.5 Å³", "elastic_dipole_eV": {"HSE06": [-1.8, -1.8, -1.8, 1.4, 1.4, 1.4], "DD-r²SCAN": [-2.2, -2.2, -2.2, 1.5, 1.5, 1.5], "r²SCAN": [-2.8, -2.8, -2.8, 1.6, 1.6, 1.6]}, "relaxation_volume_Å3": {"HSE06": -3.9, "DD-r²SCAN": -4.7, "r²SCAN": -6.2}, "relaxation_volume_with_the_Fermi_level_at_the_conduction_band_Å3": {"HSE06": -22.7, "DD-r²SCAN": -22.8, "r²SCAN": -23.9}, "slopes_of_the_formation_energy": {"meV_per_%_of_biaxial_strain": {"(0 0 1), (0 1 0), (1 0 0)": {"HSE06": 20, "DD-r²SCAN": 25, "r²SCAN": 32}}, "meV_per_%_of_strain_under_uniaxial_stress": {"[1 1 0], [0 1 1], [1 0 1]": {"HSE06": -4, "DD-r²SCAN": -3, "r²SCAN": -1}, "[1 -1 0], [1 0 -1], [0 1 -1]": {"HSE06": 24, "DD-r²SCAN": 27, "r²SCAN": 32}}}}, {"charge": -2, "net_spin_μB": 1, "structure_in_HSE06": {"point_group_within_0.04_Å": "3m", "in_words": "One Ni has 4 As at 2.36 to 2.40 Å, and lies on a site of Ga, which in the perfect crystal has 4 neighbours at a mean 2.46 Å. The largest moments, in μB, are 0.92 on Ni.", "nearest_atoms_Å": ["Ni 0.00 0.00 0.00", "As -1.31 1.31 1.45", "As -1.31 -1.45 -1.31", "As 1.45 1.31 -1.31", "As 1.39 -1.38 1.39"]}, "Bader_charges_and_volumes_in_HSE06": "Ni +0.23 e and 16.0 Å³", "elastic_dipole_eV": {"HSE06": [-1.7, -1.7, -1.7, 1.0, -1.0, 1.0], "DD-r²SCAN": [-2.2, -2.2, -2.2, 1.2, -1.2, 1.2], "r²SCAN": [-2.5, -2.5, -2.5, 1.4, -1.4, 1.4]}, "relaxation_volume_Å3": {"HSE06": -3.8, "DD-r²SCAN": -4.7, "r²SCAN": -5.6}, "relaxation_volume_with_the_Fermi_level_at_the_conduction_band_Å3": {"HSE06": -41.3, "DD-r²SCAN": -41.0, "r²SCAN": -41.1}, "slopes_of_the_formation_energy": {"meV_per_%_of_biaxial_strain": {"(0 0 1), (0 1 0), (1 0 0)": {"HSE06": 20, "DD-r²SCAN": 25, "r²SCAN": 29}}, "meV_per_%_of_strain_under_uniaxial_stress": {"[1 1 0], [1 0 -1], [0 1 1]": {"HSE06": 0, "DD-r²SCAN": 0, "r²SCAN": 0}, "[1 -1 0], [0 1 -1], [1 0 1]": {"HSE06": 20, "DD-r²SCAN": 24, "r²SCAN": 29}}}}], "levels": [{"transition": "(0/-1)", "above_the_valence_band_eV": {"HSE06": 0.11, "DD-r²SCAN": 0.29, "r²SCAN": 0.32}, "growth_of_its_distance_from_the_valence_band_meV_per_GPa": {"HSE06": 8, "DD-r²SCAN": 10, "r²SCAN": 5}, "growth_of_its_distance_from_the_conduction_band_meV_per_GPa": {"HSE06": 109, "DD-r²SCAN": 103, "r²SCAN": 105}}, {"transition": "(-1/-2)", "notes": ["In r²SCAN it lies outside the gap."], "above_the_valence_band_eV": {"HSE06": 1.26, "DD-r²SCAN": 1.33, "r²SCAN": 1.06}, "growth_of_its_distance_from_the_valence_band_meV_per_GPa": {"HSE06": 1, "DD-r²SCAN": 0, "r²SCAN": 4}, "growth_of_its_distance_from_the_conduction_band_meV_per_GPa": {"HSE06": 116, "DD-r²SCAN": 113, "r²SCAN": 107}}], "agreement_of_the_methods": "Each of the defect's volumes and slopes has 3 methods. Of the 15 that aren't close to zero, they agree on every sign, and their range is a median 26% of the largest size. They agree on the order of the charges' volumes.", "series_in_HSE06": {"hydrostatic_pressure": {"volume_change_%": [-1.5, 0.0, 1.5], "pressure_GPa": [1.12, 0.0, -1.04], "band_gap_eV": [1.413, 1.285, 1.158], "charge_0": {"change_in_formation_energy_meV": [-37, 0, 33], "mean_distance_from_Ni_to_its_4_nearest_As_Å": [2.374, 2.39, 2.407]}, "charge_-1": {"change_in_formation_energy_meV": [-27, 0, 24], "mean_distance_from_Ni_to_its_4_nearest_As_Å": [2.392, 2.407, 2.422]}, "charge_-2": {"change_in_formation_energy_meV": [-27, 0, 22], "mean_distance_from_Ni_to_its_4_nearest_As_Å": [2.353, 2.367, 2.381]}, "(0/-1)_above_the_valence_band_eV": [0.12, 0.11, 0.101], "(-1/-2)_above_the_valence_band_eV": [1.263, 1.262, 1.26], "notes": ["At +1.5%, (-1/-2) lies in the conduction band, so the charge -2 isn't stable in the gap there, though the supercell holds it."]}, "biaxial_strain_on_(0 0 1)_unless_another_is_named": {"strain_%": [-2.0, -1.0, 0.0, 1.0, 2.0], "stress_GPa": [-2.67, -1.29, 0.0, 1.2, 2.32], "volume_change_per_unit_strain": 1.15, "band_gap_eV": [1.392, 1.342, 1.285, 1.114, 0.947], "rise_of_the_valence_top_beyond_its_mean_slope_meV": [82, 39, 0, 72, 141], "what_spin–orbit_coupling_would_add_to_that_rise_meV": [1, 1, 0, -29, -48], "charge_0": {"change_in_formation_energy_meV": [-78, -33, 0, 22, 33], "mean_distance_from_Ni_to_its_4_nearest_As_Å": [2.368, 2.379, 2.39, 2.404, 2.418]}, "charge_-1": {"change_in_formation_energy_meV": [-165, -70, 0, -75, -148], "mean_distance_from_Ni_to_its_4_nearest_As_Å": [2.382, 2.394, 2.407, 2.416, 2.427]}, "charge_-2": {"change_in_formation_energy_meV": [-222, -102, 0, -130, -281], "mean_distance_from_Ni_to_its_4_nearest_As_Å": [2.346, 2.357, 2.367, 2.377, 2.386]}, "(0/-1)_above_the_valence_band_eV": [0.023, 0.073, 0.11, 0.014, -0.071], "notes": ["At +2%, (0/-1) lies in the valence band, so the charge 0 isn't stable in the gap there, though the supercell holds it.", "At +1% and +2%, (-1/-2) lies in the conduction band, so the charge -2 isn't stable in the gap there, though the supercell holds it."], "(-1/-2)_above_the_valence_band_eV": [1.206, 1.23, 1.262, 1.206, 1.129]}, "uniaxial_stress_along_[1 1 0]_unless_another_is_named": {"strain_%": [-1.0, 0.0, 1.0], "stress_GPa": [-1.25, 0.0, 1.19], "volume_change_per_unit_strain": 0.56, "band_gap_eV": [1.27, 1.285, 1.2], "rise_of_the_valence_top_beyond_its_mean_slope_meV": [59, 0, 34], "what_spin–orbit_coupling_would_add_to_that_rise_meV": [-24, 0, -7], "charge_0": {"direction": ["[1 -1 0]", null, "[1 1 0]"], "change_in_formation_energy_meV": [-22, 0, 6], "mean_distance_from_Ni_to_its_4_nearest_As_Å": [2.386, 2.39, 2.397]}, "charge_-1": {"direction": ["[1 -1 0]", null, "[1 1 0]"], "change_in_formation_energy_meV": [-85, 0, -58], "mean_distance_from_Ni_to_its_4_nearest_As_Å": [2.4, 2.407, 2.41]}, "charge_-2": {"direction": ["[1 -1 0]", null, "[1 1 0]"], "change_in_formation_energy_meV": [-142, 0, -70], "mean_distance_from_Ni_to_its_4_nearest_As_Å": [2.361, 2.367, 2.372]}, "(0/-1)_above_the_valence_band_eV": [0.048, 0.11, 0.046], "(-1/-2)_above_the_valence_band_eV": [1.205, 1.262, 1.251], "notes": ["At +1%, (-1/-2) lies in the conduction band, so the charge -2 isn't stable in the gap there, though the supercell holds it."]}}, "run_times": ["HSE06 relaxation and search for lower states of the perfect supercell, in the DFT code (256 atoms): 90 s on one H200.", "HSE06 relaxation and search for lower states, in the DFT code, 4 runs (256 atoms): 174 to 209 s each on one H100.", "HSE06 relaxations and searches for lower states under strain of the perfect supercell, in the DFT code, 4 runs (256 atoms): 169 to 311 s each on one H200.", "HSE06 relaxations and searches for lower states under strain, in the DFT code, 3 runs (256 atoms): 1,309 to 1,638 s each on one H100.", "DD-r²SCAN relaxation and search for lower states of the perfect supercell, in the DFT code (256 atoms): 180 s on one H100.", "DD-r²SCAN relaxation and search for lower states, in the DFT code, 3 runs (256 atoms): 210 to 307 s each on one H100.", "r²SCAN relaxation and search for lower states of the perfect supercell, in the DFT code (256 atoms): 332 s on 32 vCPUs (AMD EPYC).", "r²SCAN relaxation and search for lower states, in the DFT code, 3 runs (256 atoms): 1,406 to 2,136 s each on 32 vCPUs (AMD EPYC 9755)."]}